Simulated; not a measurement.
{"subject": "Segregation of Nb to the Σ19 (116)[1-10] symmetric tilt boundary of Mo (bcc)", "series": ["Guests at the Σ19 (116)[1-10] symmetric tilt boundary of Mo (bcc), in which the guest changes", "Nb at the grain boundaries of Mo (bcc), in which the boundary changes", "Nb at the Σ19 (116)[1-10] symmetric tilt boundary of bcc metals, in which the host changes"], "method": "Plane-wave PAW r²SCAN, at a cutoff of 450 eV, with no spin–orbit coupling, zero-point energy or entropy. The periodic cell has 108 sites and one guest for every 0.61 nm² of the boundary, 8.2 Å from its images. Its size is fixed, and its second boundary, whose atoms are held, is 14.1 Å away. The learned potential PET-MAD proposed forms at the boundary from 30 starts. r²SCAN relaxed 7 of those forms, mostly the likeliest to be lowest. The perfect crystal, in a cell of 128 sites, was searched likewise. The starts had the guest both on sites and in holes, and an atom that it replaces goes to the perfect crystal. A guest beside a vacancy wasn't tried, and a large one may lie lower there. Relaxations ran to 0.015 eV/Å, looser than the program's default, on 6 k-points with a Gaussian smearing of 0.25 eV. Each energy is a single point on 32 k-points, at a smearing of 0.15 eV, with a search for lower electronic states, extrapolated to no smearing. In those the program solves a few k-points and interpolates to the rest, which isn't its default, and the search's trials take a coarser mesh. The other cells' meshes are about as dense. The other methods are such single points on r²SCAN's lowest structures, scaled to their own volume of Mo: PBEsol (300 eV, lengths × 0.9932) and RPBE (300 eV, lengths × 1.008). Neighbours are an element's atoms up to 1.25 times as far as its nearest. A segregation energy is a form's energy less that of the guest's lowest form in the perfect crystal, so a negative one means that the boundary binds it. Whether the guest would dissolve or precipitate isn't tested.", "known_errors": "In our tests on 14 cases in metals, twice the area moved the lowest segregation energy by 0.04 eV on average (6% of the mean size, and at most 0.20 eV), and the change in the work of separation by 0.05 eV on average (5% of the mean size, and at most 0.39 eV). Harder searches on other potentials found a form over 0.05 eV lower, in the bulk or at the boundary, in none of 40 random cases, and on the faces in 1 of 40.", "lab_check": "This sort missed its lab check, of segregation energies in metals. Differences between guests' enthalpies in one metal were off by 0.43 eV, or 139% of their measured size. The median of three of our higher-energy boundaries stood for a polycrystal. Ours is the lowest site's energy at 0 K, while a measurement is made hot, and averages over many sites.", "clean_boundary": {"method": "r²SCAN", "crystal": "bcc", "sigma": 19, "disorientation_deg": 26.53, "energy_J_m2": 2.155, "excess_volume_A": 0.3, "work_of_separation_J_m2": 4.65, "roomiest_hole_radius_A": 2.23, "roomiest_hole_radius_in_the_bulk_A": 1.76, "repeat_in_coincidence_cells": 1, "found_by": "A search of 2,052 trials on interatomic potentials, ranked by the learned PET-MAD, varied the grains' slide, the boundary's number of atoms and its repeat, at the crystal's composition. r²SCAN relaxed the lowest candidates, and this is the lowest of those that ended soundly, or the simplest that ties with it. Another form lies within 3% of its energy."}, "in_the_perfect_crystal": [{"form": "in place of Mo", "r²SCAN": {"site_without_the_guest": {"neighbours": "14 Mo at a mean 2.91 Å", "Voronoi_volume_A3": 15.6}, "guest_to_neighbours_A": {"Mo": [2.75, 2.75, 2.75, 2.75, 2.75, 2.75, 2.75, 2.75, 3.16, 3.16, 3.16, 3.16, 3.16, 3.16]}, "guest_Voronoi_volume_A3": 15.9, "largest_move_of_the_host_A": 0.02, "guest_Bader_charge_e": 0.69}}], "at_the_boundary": [{"form": "in place of Mo, 1.0 Å from the plane (the roomiest site)", "such_places_per_nm2": 3.27, "r²SCAN": {"site_without_the_guest": {"neighbours": "11 Mo at a mean 2.99 Å", "Voronoi_volume_A3": 19.6}, "guest_to_neighbours_A": {"Mo": [2.62, 2.82, 2.94, 2.94, 3.06, 3.1, 3.12, 3.12]}, "guest_Voronoi_volume_A3": 20.2, "largest_move_of_the_host_A": 0.11, "guest_Bader_charge_e": 0.82, "segregation_energy_eV": -0.4}}, {"form": "in place of Mo, 0.9 Å from the plane", "such_places_per_nm2": 3.27, "r²SCAN": {"site_without_the_guest": {"neighbours": "11 Mo at a mean 2.92 Å", "Voronoi_volume_A3": 18.3}, "guest_off_that_site_A": 0.78, "guest_to_neighbours_A": {"Mo": [2.6, 2.81, 2.99, 2.99, 3.11, 3.12, 3.12, 3.2, 3.2]}, "guest_Voronoi_volume_A3": 20.1, "largest_move_of_the_host_A": 0.37, "guest_Bader_charge_e": 0.83, "segregation_energy_eV": -0.16}}, {"form": "in place of Mo, 0.5 Å from the plane", "such_places_per_nm2": 3.27, "r²SCAN": {"site_without_the_guest": {"neighbours": "14 Mo at a mean 2.96 Å", "Voronoi_volume_A3": 16.9}, "guest_to_neighbours_A": {"Mo": [2.77, 2.77, 2.84, 2.84, 2.84, 2.86, 2.87, 2.92, 3.12, 3.12, 3.14, 3.14, 3.25, 3.33]}, "guest_Voronoi_volume_A3": 17.4, "largest_move_of_the_host_A": 0.06, "guest_Bader_charge_e": 0.68, "segregation_energy_eV": -0.07}}, {"form": "in place of Mo, 1.1 Å from the plane", "such_places_per_nm2": 3.27, "r²SCAN": {"site_without_the_guest": {"neighbours": "10 Mo at a mean 2.84 Å", "Voronoi_volume_A3": 16.5}, "guest_to_neighbours_A": {"Mo": [2.62, 2.73, 2.76, 2.76, 2.81, 2.81, 2.95, 3.08, 3.08, 3.09, 3.22, 3.22, 3.27, 3.27]}, "guest_Voronoi_volume_A3": 17.0, "largest_move_of_the_host_A": 0.06, "guest_Bader_charge_e": 0.67, "segregation_energy_eV": -0.01}}, {"form": "in place of Mo, 2.2 Å from the plane", "such_places_per_nm2": 3.27, "r²SCAN": {"site_without_the_guest": {"neighbours": "13 Mo at a mean 2.90 Å", "Voronoi_volume_A3": 15.7}, "guest_to_neighbours_A": {"Mo": [2.6, 2.7, 2.71, 2.76, 2.77, 2.83, 2.83, 2.86, 3.1, 3.1, 3.19, 3.19, 3.2]}, "guest_Voronoi_volume_A3": 16.0, "largest_move_of_the_host_A": 0.05, "guest_Bader_charge_e": 0.68, "segregation_energy_eV": 0.1}}, {"form": "in place of Mo, 2.6 Å from the plane", "such_places_per_nm2": 3.27, "r²SCAN": {"site_without_the_guest": {"neighbours": "13 Mo at a mean 2.90 Å", "Voronoi_volume_A3": 16.3}, "guest_to_neighbours_A": {"Mo": [2.65, 2.76, 2.78, 2.79, 2.82, 2.82, 2.84, 2.85, 3.1, 3.1, 3.18, 3.18, 3.24]}, "guest_Voronoi_volume_A3": 16.9, "largest_move_of_the_host_A": 0.08, "guest_Bader_charge_e": 0.64, "segregation_energy_eV": 0.1}}, {"form": "in place of Mo, 0.5 Å from the plane (the tightest site)", "such_places_per_nm2": 3.27, "r²SCAN": {"site_without_the_guest": {"neighbours": "11 Mo at a mean 2.75 Å", "Voronoi_volume_A3": 14.7}, "guest_to_neighbours_A": {"Mo": [2.64, 2.65, 2.65, 2.66, 2.66, 2.67, 2.67, 2.8, 2.96, 3.16, 3.17]}, "guest_Voronoi_volume_A3": 15.6, "largest_move_of_the_host_A": 0.16, "guest_Bader_charge_e": 0.41, "segregation_energy_eV": 0.55}}], "lowest_form": {"segregation_energy_eV": {"r²SCAN": -0.4, "PBEsol": -0.4, "RPBE": -0.35}, "agreement": "The methods agree on the sign. In r²SCAN, PBEsol and RPBE the boundary binds the guest. They span 0.05 eV, or 13% of the largest."}, "cohesion": {"method": "The cell is parted at the weakest cut that was found for the clean boundary (others may be as weak) by 13 Å of vacuum, with a dipole correction, and relaxed. The change in the work of separation is the guest's energy on the faces less that in its lowest form at the boundary (Rice and Wang's measure), so a positive one strengthens it and a negative one embrittles it. This is ideal brittle parting, with no plasticity, and it matters only as far as the guest gathers there. r²SCAN relaxed 5 of the potential's forms on the faces. Some places that would also draw an added Mo atom out of the perfect crystal aren't counted for an added guest.", "lab_check": "This sort passed its lab check, of the sign of a guest's effect on cohesion in metals. Most of those measurements are loose, and the size of the change is unchecked.", "with_the_guest_in_its_lowest_form_on_or_just_under_either_face": {"form": "in place of Mo, 0.4 Å beneath the outermost plane of a face, though open to the vacuum", "r²SCAN": {"site_without_the_guest": {"neighbours": "5 Mo at a mean 2.67 Å"}, "guest_to_neighbours_A": {"Mo": [2.64, 2.68, 2.68, 2.71, 3.1, 3.21, 3.21, 3.22, 3.22]}, "largest_move_of_the_host_A": 0.03, "guest_Bader_charge_e": 0.42, "change_in_work_function_eV": -0.01, "segregation_energy_eV": -0.12}, "change_in_work_of_separation_eV_per_guest": {"r²SCAN": 0.28, "PBEsol": 0.26, "RPBE": 0.27}, "at_this_coverage": {"r²SCAN": {"J_m2": 0.07, "percent_of_the_clean_work": 1.6}}, "agreement": "The methods agree on the sign. In r²SCAN, PBEsol and RPBE it raises the work of separation of the boundary. They span 0.02 eV, or 7% of the largest."}, "with_the_guest_left_where_that_cut_finds_it": {"form": "in place of Mo, 0.8 Å beneath the outermost plane of a face, though open to the vacuum", "r²SCAN": {"site_without_the_guest": {"neighbours": "8 Mo at a mean 2.81 Å"}, "guest_to_neighbours_A": {"Mo": [2.7, 2.74, 2.74, 2.76, 2.8, 3.12, 3.12, 3.18, 3.34, 3.34]}, "largest_move_of_the_host_A": 0.28, "guest_Bader_charge_e": 0.51, "change_in_work_function_eV": 0.21, "segregation_energy_eV": -0.05}, "change_in_work_of_separation_eV_per_guest": {"r²SCAN": 0.35, "PBEsol": 0.39, "RPBE": 0.37}, "at_this_coverage": {"r²SCAN": {"J_m2": 0.09, "percent_of_the_clean_work": 2.0}}, "agreement": "The methods agree on the sign. In r²SCAN, PBEsol and RPBE it raises the work of this parting, which isn't the easiest. They span 0.04 eV, or 10% of the largest."}}, "structure": {"about": "The lowest form at the boundary, relaxed in r²SCAN, in Å, from the guest outwards. The boundary is normal to z.", "cell": [[4.456, 6.867, 0.0], [-4.456, 6.867, 0.0], [0.0, 0.0, 28.196]], "atoms": "Nb 0.00 0.00 0.00; Mo 0.00 -2.60 -0.30; Mo 0.00 2.45 1.40; Mo 2.24 0.34 1.86; Mo -2.24 0.34 1.86; Mo 0.00 2.40 -1.90; Mo 0.00 -1.81 2.52; Mo -2.21 2.17 -0.29; Mo 2.21 2.17 -0.29; Mo -2.23 0.31 -2.39; Mo 2.23 0.31 -2.39; Mo 2.22 -2.16 1.09; Mo -2.22 -2.16 1.10; Mo 0.00 0.70 3.41; Mo 2.21 -2.18 -1.66; Mo -2.21 -2.18 -1.66; Mo 0.00 -1.84 -3.04; Mo 0.00 0.65 -3.93; Mo 0.00 4.35 -0.29; Mo 0.00 -4.43 1.43; Mo 2.22 2.85 2.95; Mo -2.23 2.85 2.95; Mo -2.23 -1.46 4.02; Mo 2.23 -1.46 4.02; Mo 0.00 -4.54 -1.88; Mo -2.23 2.79 -3.46; Mo 2.23 2.79 -3.46; Mo -2.23 -1.50 -4.55; Mo 2.23 -1.50 -4.55; Mo 0.00 3.23 4.49; Mo -2.22 1.06 4.98; Mo 2.23 1.06 4.98; Mo 0.00 -1.10 5.52; Mo 0.00 5.05 2.53; Mo 0.00 -3.64 4.49; Mo 0.00 5.03 -3.04; Mo 0.00 3.17 -5.00; Mo -2.23 1.00 -5.51; Mo 2.23 1.00 -5.51; Mo 0.00 -1.17 -6.04; Mo 0.00 -3.70 -4.99; Mo 0.00 1.42 6.51; Mo 0.00 -6.83 0.21; Mo 0.00 -6.17 3.43; Mo 0.00 1.35 -7.03; Mo -2.23 -3.27 6.03; Mo 2.23 -3.27 6.03; Mo 0.00 -6.22 -3.95; Mo -2.23 -0.73 7.07; Mo 2.23 -0.73 7.07; Mo 2.23 -3.34 -6.54; Mo -2.23 -3.34 -6.54; Mo 2.23 -0.81 -7.58; Mo -2.23 -0.81 -7.58; Mo 0.00 5.77 5.52; Mo 0.00 -2.90 7.56; Mo 0.00 5.70 -6.04; Mo 0.00 -5.44 6.51; Mo 0.00 3.97 7.56; Mo -2.23 1.80 8.05; Mo 2.23 1.80 8.05; Mo 0.00 -0.37 8.58; Mo 0.00 -2.98 -8.07; Mo 0.00 -5.52 -7.03; Mo 0.00 3.89 -8.07; Mo -2.23 1.71 -8.57; Mo 2.23 1.71 -8.57; Mo 0.00 -0.45 -9.12; Mo -2.23 -2.53 9.11; Mo 2.23 -2.53 9.11; Mo 0.00 2.13 9.54; Mo -2.23 -2.62 -9.61; Mo 2.23 -2.62 -9.61; Mo 0.00 2.06 -10.08; Mo -2.23 0.00 10.16; Mo 2.23 0.00 10.16; Mo 0.00 -4.73 9.54; Mo 0.00 6.50 8.58; Mo 0.00 -2.14 10.63; Mo 2.23 -0.10 -10.66; Mo -2.23 -0.10 -10.66; Mo 0.00 6.42 -9.12; Mo 0.00 -4.81 -10.08; Mo 0.00 -2.25 -11.15; Mo 2.23 2.49 11.04; Mo -2.23 2.49 11.04; Mo 0.00 4.73 10.63; Mo 0.00 0.34 11.70; Mo 2.23 2.40 -11.57; Mo -2.23 2.40 -11.57; Mo 0.00 4.61 -11.15; Mo 0.00 0.25 -12.25; Mo -2.23 -1.71 12.24; Mo 2.23 -1.71 12.24; Mo 0.00 2.85 12.42; Mo -2.23 -1.85 -12.69; Mo 2.23 -1.85 -12.69; Mo 0.00 -4.01 12.42; Mo 0.00 2.76 -13.02; Mo 0.00 -6.53 11.70; Mo 0.00 -4.11 -13.02; Mo 0.00 -1.57 13.81; Mo 0.00 -6.61 -12.25; Mo -2.23 0.55 -13.86; Mo 2.23 0.55 -13.86; Mo -2.23 3.12 13.80; Mo 2.23 3.12 13.80; Mo 0.00 5.29 13.81"}, "run_times": ["relaxations with the learned potential PET-MAD, which propose the guest's sites, 3 runs (108 to 128 atoms): 65 to 198 s each on 16 vCPUs (AMD EPYC).", "r²SCAN relaxation, 20 runs (108 to 129 atoms): 177 to 1,886 s each on 8 vCPUs (AMD EPYC, AMD EPYC 9755, Intel Xeon).", "r²SCAN single point, with a search for lower electronic states, in the DFT code, 13 runs (108 to 128 atoms): 340 to 1,865 s each on 16 vCPUs (AMD EPYC, Intel Xeon).", "PBEsol stresses of the perfect crystal, for its lattice, in the DFT code (1 atoms): 5 s on 16 vCPUs (AMD EPYC).", "PBEsol single point, with a search for lower electronic states, in the DFT code (128 atoms): 23 s on one H200.", "PBEsol single point, with a search for lower electronic states, in the DFT code (128 atoms): 144 s on 16 vCPUs (AMD EPYC).", "RPBE stresses of the perfect crystal, for its lattice, in the DFT code (1 atoms): 4 s on 16 vCPUs (AMD EPYC).", "RPBE single point, with a search for lower electronic states, in the DFT code (128 atoms): 28 s on one H200.", "RPBE single point, with a search for lower electronic states, in the DFT code (128 atoms): 100 s on 16 vCPUs (AMD EPYC).", "PBEsol single point, with a search for lower electronic states, in the DFT code, 5 runs (108 atoms): 373 to 2,692 s each on 8 vCPUs (AMD EPYC, Intel Xeon).", "RPBE single point, with a search for lower electronic states, in the DFT code, 5 runs (108 atoms): 562 to 1,223 s each on 8 vCPUs (AMD EPYC, Intel Xeon).", "r²SCAN single point, with a search for lower electronic states, in the DFT code (108 atoms): 53 s on one H200."]}